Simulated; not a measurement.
{"series": "Local modes of an interstitial H paired with another defect, in rutile GeO₂", "what_changes": "the partner, with the pair's charge", "about": "These values are gathered from the members' own records, and the series may have further members that aren't given here. A pair of members is compared in the methods that have both. The methods disagree on it if two put it in opposite orders, each by more than any stated margin, and it's otherwise too close to tell if one is within that margin. Signs are counted likewise. A percentage is null where the mean size is within the margin. Agreement between methods doesn't show that they're right.", "quantities": [{"quantity": "the harmonic wavenumber of the highest local vibrational mode of the defect's light atoms and their neighbours, in cm⁻¹", "methods_and_checks": ["Plane-wave PAW DFT in VASP, by finite displacements, in cells of 64 to 224 sites. Each method relaxes the defect itself, on one fixed lattice. A mode counts as local only outside the host's phonon bands, so a defect with none may still vibrate faster than one whose mode lies in a gap between them. Another method's value is for the mode that is highest in r²SCAN, though it may not be that method's own highest. It's r²SCAN's value times their ratio, which may be from a smaller cell or fewer k-points. A small v is a vacancy. For modes of H, r²SCAN passed a check against 43 measured lines, mostly stretches, in Si, Ge, III–V and II–VI compounds and oxides. Taking the anharmonic fundamental where one is given, it was 3.3% off on average and 12% at worst, and its changes between defects in one host were 15% off, with the right sign in all 61 that were over 3%. Ten of those stretches have only a harmonic value, which was 5% too high on average. With the same anharmonic shifts, HSE06 was about 4% off (mostly too high), PBEsol 6% (mostly too low) and RPBE 3%."], "members": [{"member": "v_Ge–H_i(-3)", "note": "In r²SCAN it lies 290% above the host's phonon bands. The light atom with the largest share is H (94%), which is nearest to O at 0.99 Å.", "r²SCAN": 3371.0, "HSE06": 3465.0, "PBEsol": 3158.0, "RPBE": 3280.0}, {"member": "v_O–H_i(+1)", "note": "In r²SCAN it lies 51% above the host's phonon bands. The light atom with the largest share is H (94%), which is nearest to Ge at 1.83 Å and Ge at 1.86 Å. The H is substitutional.", "r²SCAN": 1302.0, "HSE06": 1332.0, "PBEsol": 1261.0, "RPBE": 1294.0}, {"member": "N_O–H_i(+1)", "note": "In r²SCAN it lies 283% above the host's phonon bands. The light atom with the largest share is H (94%), which is nearest to O at 0.99 Å.", "r²SCAN": 3305.0, "HSE06": 3395.0, "PBEsol": 2989.0, "RPBE": 3150.0}, {"member": "N_O–H_i(0)", "note": "In r²SCAN it lies 295% above the host's phonon bands. The light atom with the largest share is H (94%), which is nearest to N at 1.02 Å.", "r²SCAN": 3409.0, "HSE06": 3449.0, "PBEsol": 3216.0, "RPBE": 3327.0}, {"member": "Al_Ge–H_i(0)", "note": "In r²SCAN it lies 293% above the host's phonon bands. The light atom with the largest share is H (94%), which is nearest to O at 0.98 Å.", "r²SCAN": 3391.0, "HSE06": 3479.0, "PBEsol": 3103.0, "RPBE": 3254.0}, {"member": "Si_Ge–H_i(+1)", "note": "In r²SCAN it lies 286% above the host's phonon bands. The light atom with the largest share is H (94%), which is nearest to O at 0.99 Å.", "r²SCAN": 3334.0, "HSE06": 3422.0, "PBEsol": 3011.0, "RPBE": 3171.0}, {"member": "Ga_Ge–H_i(0)", "note": "In r²SCAN it lies 292% above the host's phonon bands. The light atom with the largest share is H (94%), which is nearest to O at 0.98 Å.", "r²SCAN": 3383.0, "HSE06": 3470.0, "PBEsol": 3091.0, "RPBE": 3239.0}, {"member": "As_Ge–H_i(0)", "note": "In r²SCAN it lies 295% above the host's phonon bands. The light atom with the largest share is H (94%), which is nearest to O at 0.98 Å.", "r²SCAN": 3413.0, "HSE06": 3506.0, "PBEsol": 3102.0, "RPBE": 3261.0}], "agreement": {"margin": 10.0, "all methods": {"on_each_member's_sign": {"agree": 8, "disagree": 0}, "on_each_pair's_order": {"agree": 19, "disagree": 7, "too_close_to_tell": 2}}, "HSE06 against r²SCAN": {"on_each_member's_sign": {"agree": 8, "disagree": 0}, "on_each_pair's_order": {"agree": 22, "disagree": 3, "too_close_to_tell": 3}, "mean_difference": 76.2, "mean_absolute_difference_as_percent_of_the_mean_size": 2.4, "mean_absolute_difference_in_changes_between_members_as_percent_of_their_mean_size": 4.7}, "PBEsol against r²SCAN": {"on_each_member's_sign": {"agree": 8, "disagree": 0}, "on_each_pair's_order": {"agree": 22, "disagree": 3, "too_close_to_tell": 3}, "mean_difference": -247.0, "mean_absolute_difference_as_percent_of_the_mean_size": 7.9, "mean_absolute_difference_in_changes_between_members_as_percent_of_their_mean_size": 18.6}, "RPBE against r²SCAN": {"on_each_member's_sign": {"agree": 8, "disagree": 0}, "on_each_pair's_order": {"agree": 22, "disagree": 3, "too_close_to_tell": 3}, "mean_difference": -116.0, "mean_absolute_difference_as_percent_of_the_mean_size": 3.7, "mean_absolute_difference_in_changes_between_members_as_percent_of_their_mean_size": 10.6}}}]}